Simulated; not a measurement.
{"material": "amorphous Si₆₁Al₃₀Ti₉ oxynitride with 7% N", "family": "silicate, aluminate and oxynitride glasses", "design": {"Al": 30, "Mg": 0, "Sr": 0, "La": 0, "Y": 0, "Sc": 0, "Ta": 0, "Ti": 9, "nitrogen": 7}, "nominal_atomic_percent": {"Si": 21.88, "Al": 10.76, "Ti": 3.23, "O": 59.64, "N": 4.49}, "method": "One small cell of this glass, which a learned potential quenched from the melt. r²SCAN in the DFT code relaxed the atoms without spin, in a cell whose volume the potential had set, and HSE06 was run on the result. A gap lies between a cell's highest filled and lowest empty levels at Γ, so tail and defect states count. The formation energy is from the elements' crystals and O₂ and N₂ molecules, with no correction. The quench is many orders of magnitude faster than any real melt's, and the glass has no hydrogen or pores, so a deposited film may be denser or lighter. This composition may crystallise, unmix or lose nitrogen when it is really melted.", "check_against_measurements": "None of these values has been checked against measurements.", "atoms_in_the_cell": {"Al": 9, "N": 3, "O": 47, "Si": 17, "Ti": 2}, "shows_crystalline_order": false, "formation_energy_ev_per_atom": -2.837, "r2scan_gap_ev": 1.858, "hse06_gap_ev": 3.068, "relaxation": {"converged": true, "steps": 12, "energy_change_ev": -0.208, "largest_force_left_ev_per_angstrom": 0.056}, "structure_from_the_learned_potential": {"cubic_cell_side_angstrom": 10.254, "positions_angstrom": {"Al": [[3.88, 0.173, 7.417], [4.67, 8.592, 5.481], [0.829, 6.647, 7.956], [6.759, 9.082, 7.946], [8.87, 9.794, 5.697], [4.043, 2.499, 9.732], [1.623, 3.863, 1.22], [1.364, 9.518, 1.794], [4.622, 3.304, 6.688]], "N": [[9.922, 10.236, 1.5], [0.607, 2.554, 0.302], [1.302, 7.324, 6.264]], "O": [[0.08, 6.43, 3.885], [4.324, 3.948, 8.305], [0.425, 2.976, 7.749], [4.926, 5.385, 3.237], [6.807, 7.176, 3.579], [9.298, 7.574, 1.819], [2.2, 9.654, 0.098], [7.227, 9.273, 1.974], [5.192, 9.288, 7.002], [2.115, 5.621, 8.526], [7.101, 0.222, 8.956], [8.528, 9.222, 3.925], [4.357, 0.331, 9.089], [7.762, 2.574, 8.179], [3.871, 1.208, 1.095], [8.133, 1.931, 0.531], [6.094, 6.579, 1.159], [5.799, 9.554, 4.369], [4.333, 1.561, 6.45], [4.302, 1.617, 3.753], [5.796, 2.433, 9.975], [2.27, 0.267, 2.81], [2.254, 9.555, 7.654], [9.377, 2.508, 2.544], [4.585, 8.695, 0.705], [0.906, 4.699, 5.747], [9.773, 5.511, 7.792], [1.529, 7.864, 2.145], [6.784, 1.961, 3.467], [2.382, 2.963, 2.499], [3.164, 4.042, 0.188], [6.374, 7.867, 9.11], [4.724, 6.915, 5.361], [6.271, 2.952, 6.014], [0.776, 5.358, 1.537], [4.297, 6.366, 9.624], [0.346, 0.572, 8.84], [0.362, 9.857, 5.764], [7.93, 8.801, 6.711], [2.57, 6.009, 4.172], [3.084, 9.339, 5.401], [4.045, 4.353, 5.516], [8.823, 3.627, 6.068], [7.323, 4.708, 2.507], [2.599, 1.965, 8.795], [0.552, 8.076, 8.959], [7.941, 1.088, 5.81]], "Si": [[10.1, 4.232, 6.891], [6.282, 5.957, 2.613], [6.947, 8.765, 3.515], [7.123, 1.73, 9.426], [5.383, 7.4, 10.24], [3.452, 5.093, 9.168], [4.079, 5.655, 4.613], [0.407, 6.721, 2.302], [1.651, 8.959, 6.084], [3.14, 1.581, 2.621], [9.721, 1.665, 1.167], [7.771, 2.531, 6.554], [1.2, 6.137, 5.036], [8.863, 9.104, 2.128], [1.004, 2.109, 8.964], [1.223, 9.499, 8.968], [3.854, 10.028, 0.227]], "Ti": [[5.686, 1.361, 4.825], [7.65, 2.945, 2.286]]}}, "structure_relaxed_by_dft": {"cubic_cell_side_angstrom": 10.254, "positions_angstrom": {"Al": [[3.933, 0.162, 7.406], [4.695, 8.554, 5.545], [0.856, 6.644, 7.997], [6.817, 9.009, 7.966], [8.899, 9.799, 5.686], [4.097, 2.511, 9.716], [1.694, 3.915, 1.252], [1.363, 9.556, 1.797], [4.684, 3.281, 6.672]], "N": [[9.905, 0.002, 1.545], [0.668, 2.567, 0.396], [1.341, 7.329, 6.308]], "O": [[0.112, 6.479, 3.92], [4.434, 3.884, 8.346], [0.304, 3.007, 7.847], [4.911, 5.304, 3.318], [6.831, 7.081, 3.585], [9.334, 7.572, 1.839], [2.222, 9.729, 0.116], [7.222, 9.195, 1.989], [5.201, 9.206, 7.096], [2.134, 5.533, 8.498], [7.041, 0.175, 8.97], [8.532, 9.166, 3.936], [4.364, 0.534, 9.105], [7.446, 2.556, 8.038], [3.886, 1.217, 1.157], [8.256, 1.898, 0.303], [5.953, 6.597, 1.215], [5.83, 9.479, 4.399], [4.476, 1.54, 6.502], [4.223, 1.58, 3.85], [5.911, 2.447, 10.221], [2.186, 0.346, 2.847], [2.284, 9.591, 7.687], [9.095, 2.542, 2.427], [4.603, 8.731, 0.555], [0.873, 4.715, 5.794], [9.753, 5.561, 7.838], [1.564, 7.919, 2.184], [6.639, 1.837, 3.189], [2.464, 3.042, 2.554], [3.233, 4.062, 0.203], [6.504, 7.775, 9.141], [4.741, 6.883, 5.401], [6.273, 2.987, 5.747], [0.854, 5.406, 1.56], [4.317, 6.387, 9.517], [0.349, 0.606, 8.881], [0.399, 9.858, 5.757], [7.994, 8.819, 6.735], [2.563, 6.009, 4.202], [3.131, 9.357, 5.462], [3.948, 4.367, 5.631], [8.798, 3.671, 6.111], [7.184, 4.608, 2.317], [2.577, 2.091, 8.805], [0.608, 8.091, 9.005], [7.92, 1.102, 5.715]], "Si": [[10.067, 4.274, 6.947], [6.224, 5.897, 2.617], [6.965, 8.675, 3.535], [7.105, 1.688, 9.367], [5.4, 7.384, 10.188], [3.494, 5.064, 9.139], [4.055, 5.626, 4.673], [0.459, 6.752, 2.345], [1.685, 8.961, 6.118], [3.114, 1.611, 2.655], [9.708, 1.684, 1.158], [7.718, 2.553, 6.436], [1.205, 6.141, 5.082], [8.862, 9.085, 2.139], [0.995, 2.153, 9.021], [1.24, 9.528, 8.985], [3.875, 10.1, 0.211]], "Ti": [[5.752, 1.362, 4.685], [7.391, 2.872, 1.922]]}}, "run_times": ["a learned potential's quench at 7 K/ps in LAMMPS, 4 melts to a run, 4 runs (399 to 404 atoms): 3,995 to 4,216 s each on 4 vCPUs (AMD EPYC).", "a learned potential's quench of 6 small cells in LAMMPS (81 atoms): 217 s on 4 vCPUs (AMD EPYC).", "r²SCAN relaxation, 6 runs (78 to 81 atoms): 32 to 72 s each on 16 vCPUs (AMD EPYC, Intel Xeon).", "r²SCAN single point, 6 runs (78 to 81 atoms): 6 to 8 s each on 16 vCPUs (AMD EPYC).", "HSE06 single point, 6 runs (78 to 81 atoms): 13 to 24 s each on 16 vCPUs (AMD EPYC, Intel Xeon)."]}